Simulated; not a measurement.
{"formula": "Fr2TcF6", "space_group": "P-3m1", "property": "a calculation that gave no result", "of": {"calculation": "magnetocrystalline anisotropy", "settings": {"functional": "r2SCAN", "self-consistent": false}}, "method": {"name": "magnetocrystalline anisotropy, for the crystal as relaxed in r²SCAN", "program": "dft"}, "notes": ["The remaining notes are on the crystal's structure and ground state.", "Nearly all the compounds of Fr from which the hull is built are copies of like elements' compounds, so a missing competing phase is likelier than usual.", "r²SCAN can choose the wrong magnetic order, or give one to a crystal that really has none."], "caution": "The crystal's structure or ground state is in some doubt; see the notes after the results.", "structure": {"cell": {"a": 6.397, "c": 5.082}, "sites": [["Fr", "2d", "1/3", "2/3", 0.2975], ["Tc", "1a", 0, 0, 0], ["F", "6i", 0.1464, 0.8536, 0.7877]], "relaxed_in": "r²SCAN", "starting_structure": "a guess, made by putting other elements into another crystal's structure, with its cell estimated from like compounds, by learned potentials and a fit to DFT's volumes"}, "ground_state": {"method": "r²SCAN", "program": "dft", "energy_above_hull_meV_per_atom": 0, "magnetic_order": "antiferromagnetic", "kind_of_order_is_decided_in_this_method": false}, "notes_on_the_results": {"notes": ["The anisotropy is not settled, since second variation couldn't be solved, and self-consistent runs alone aren't made for an order of so low a symmetry. The finest k-mesh has 30 points, with a smearing of 0.05 eV.", "The remaining notes are on the crystal's structure and ground state.", "The magnetic order is undecided, since the lowest states are too close to rank with confidence.", "Without a U, the gap in r²SCAN of a compound with moments on an open d shell can be several times too narrow."]}, "run_times": {"this_calculation": ["r²SCAN single point with force-theorem magnetic anisotropy, stopped by an error (18 atoms, 30 k-points, spin-polarised): 57 s on 16 vCPUs (Intel Xeon).", "r²SCAN single point (18 atoms, 30 k-points, spin-polarised): 72 s on 4 vCPUs (Intel Xeon).", "pymatgen, Ewald sums of magnetic dipoles: 1 s on 4 vCPUs (AMD EPYC).", "Together these used 20 vCPU-minutes."]}}